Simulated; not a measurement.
{"series": "Adsorption of SiH4 on GaN(0001)", "what_changes": "how the surface is ended", "about": "These values are gathered from the members' own records, and the series may have further members that aren't given here. A pair of members is compared in the methods that have both. The methods disagree on it if two put it in opposite orders, each by more than any stated margin, and it's otherwise too close to tell if one is within that margin. Signs are counted likewise. A percentage is null where the mean size is within the margin. Agreement between methods doesn't show that they're right.", "quantities": [{"quantity": "adsorption energy, in eV", "methods_and_checks": ["Plane-wave PAW DFT, with one adsorbate in a periodic slab's cell. A learned potential proposed the poses, r²SCAN+rVV10 relaxed the best, and the other functionals took its lowest structure, which they relaxed again on metals and left as it was elsewhere, so another form may be lower in them. Each value is for the lowest structure found in which the adsorbate stays whole, counted from the clean slab and the free adsorbate, and is negative for binding. A member that reacted in every start, or in effect in its lowest structure, is missing. Reactions weren't searched for and no barrier was calculated, so a member with no remark on a lower product may be only metastable too. Members can also differ in their cell, as each one's coverage shows, and unlike surfaces in their slab's thickness and in how fully they're ended."], "members": [{"member": "GaN(0001), with three Cl for every four top Ga atoms", "note": "1.0 per nm²; no bond to the surface; its class is unchecked against measurements", "r²SCAN+rVV10": -0.15, "rev-vdW-DF2": -0.15, "RPBE-D3": -0.15, "HSE06-D3": -0.22, "ωB97M-V": -0.19}, {"member": "GaN(0001), with three F for every four top Ga atoms", "note": "1.0 per nm²; H bonded to the surface's Ga at 1.76 Å, with 1 Ga–F bond of the slab opened; the search also met a lower product of a reaction, at -1.35 eV in r²SCAN+rVV10; its class is unchecked against measurements", "r²SCAN+rVV10": -0.77, "rev-vdW-DF2": -0.62, "RPBE-D3": -0.59, "HSE06-D3": -0.8, "ωB97M-V": -0.74}, {"member": "GaN(0001), with H on three in four of the top Ga atoms", "note": "1.0 per nm²; H partly bonded to the surface's Ga at 1.88 Å; its class is unchecked against measurements", "r²SCAN+rVV10": -0.62, "rev-vdW-DF2": -0.54, "RPBE-D3": -0.51, "HSE06-D3": -0.7, "ωB97M-V": -0.64}, {"member": "GaN(0001), with NH₂ on three in four of the top Ga atoms and NH₃ on the rest", "note": "1.0 per nm²; no bond to the surface; its class is unchecked against measurements", "r²SCAN+rVV10": -0.23, "rev-vdW-DF2": -0.19, "RPBE-D3": -0.21, "HSE06-D3": -0.26, "ωB97M-V": -0.25}, {"member": "GaN(0001), with OH on three in four of the top Ga atoms and H₂O on the rest", "note": "1.0 per nm²; no bond to the surface; counted from a metastable form of the clean slab; the search also met a lower product of a reaction, at -0.76 eV in r²SCAN+rVV10; its class is unchecked against measurements", "r²SCAN+rVV10": -0.21, "rev-vdW-DF2": -0.18, "RPBE-D3": -0.19, "HSE06-D3": -0.24, "ωB97M-V": -0.23}], "agreement": {"margin": 0.05, "all methods": {"on_each_member's_sign": {"agree": 5, "disagree": 0}, "on_each_pair's_order": {"agree": 7, "disagree": 0, "too_close_to_tell": 3}}, "rev-vdW-DF2 against r²SCAN+rVV10": {"on_each_member's_sign": {"agree": 5, "disagree": 0}, "on_each_pair's_order": {"agree": 7, "disagree": 0, "too_close_to_tell": 3}, "mean_difference": 0.06, "mean_absolute_difference_as_percent_of_the_mean_size": 15.2, "mean_absolute_difference_in_changes_between_members_as_percent_of_their_mean_size": 21.2}, "RPBE-D3 against r²SCAN+rVV10": {"on_each_member's_sign": {"agree": 5, "disagree": 0}, "on_each_pair's_order": {"agree": 8, "disagree": 0, "too_close_to_tell": 2}, "mean_difference": 0.066, "mean_absolute_difference_as_percent_of_the_mean_size": 16.7, "mean_absolute_difference_in_changes_between_members_as_percent_of_their_mean_size": 27.3}, "HSE06-D3 against r²SCAN+rVV10": {"on_each_member's_sign": {"agree": 5, "disagree": 0}, "on_each_pair's_order": {"agree": 7, "disagree": 0, "too_close_to_tell": 3}, "mean_difference": -0.048, "mean_absolute_difference_as_percent_of_the_mean_size": 12.1, "mean_absolute_difference_in_changes_between_members_as_percent_of_their_mean_size": 8.5}, "ωB97M-V against r²SCAN+rVV10": {"on_each_member's_sign": {"agree": 5, "disagree": 0}, "on_each_pair's_order": {"agree": 8, "disagree": 0, "too_close_to_tell": 2}, "mean_difference": -0.014, "mean_absolute_difference_as_percent_of_the_mean_size": 6.6, "mean_absolute_difference_in_changes_between_members_as_percent_of_their_mean_size": 8.5}}}]}